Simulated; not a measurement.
{"property": "how strain changes a point defect's energies", "host": "4H-SiC", "formula": "SiC", "defect": "N on a site of C paired with S on a site of C", "symbol": "N_C–S_C", "method": "Plane-wave PAW DFT, in a supercell of 400 sites with one k-point at Γ, Gaussian smearing of 0.01 eV and no symmetry, at 0 K and without vibrations, dispersion or spin–orbit coupling. Each charge starts from its own lowest site, structure and spin, which a search of many sites, rebonded shapes and random moves had found in r²SCAN and HSE06, without strain and with an older build. HSE06 relaxed the atoms to 0.005 eV/Å without strain, and to 0.01 at each strain of the series. DD-r²SCAN and r²SCAN each moved the atoms again, without strain. Each method has its own lattice and elastic constants, and its cutoff's middle is 510 eV in HSE06, 570 eV in DD-r²SCAN and 570 eV in r²SCAN. DD-r²SCAN is a dielectric-dependent global hybrid on r²SCAN, whose 15.1% of exact exchange is the inverse of r²SCAN's optical permittivity. G₀W₀ gives only the slope of the host's gap, on r²SCAN's orbitals and lattice and among 6×6×2 k-points. Each relaxed cell was searched for lower electronic states, with an open shell's net spin held. A strained one starts from the unstrained structure and magnetic order, so another form may come lower under strain. Dipoles come from the stress less the perfect supercell's, averaged over the defect's own symmetry. Charged formation energies have Kumagai and Oba's correction, with r²SCAN's static permittivity and its slope in the strain. Their dipoles take the band edge's own slope, in place of the program's estimated offset.", "known_error": "Against measurements, and as a share of their mean size, HSE06 missed the volumes of 12 dopants in Si, Ge, GaAs and diamond by 20% on average, the pressure shifts of 16 levels in Si, Ge, GaAs and InP by 19%, and the traceless dipoles of 6 defects in Si and diamond by 26%, with every clear sign right. Most of those levels' shifts are largely the band's own. No other host was checked, and so no oxide or nitride.", "definitions": "Strain and stress are positive in tension. The conventional cell's a lies along x and its b in the plane of x and y, and tensors are listed as xx, yy, zz, yz, xz and xy. The elastic dipole is minus the formation energy's slope in the strain, with the atoms' chemical potentials fixed. The relaxation volume is that energy's slope in the pressure, where 1 Å³ is 6.24 meV/GPa. It's the crystal's change of volume at a fixed number of sites. An atom's listed neighbours are only its nearest, and may leave out bonds that are over about a tenth longer. A charged defect's values depend on where its electrons go, and have the Fermi level tied to the valence band's top unless they name the conduction band. Where a strain splits either edge, dipoles and slopes take its mean, while the series takes the highest valence state and the lowest conduction one. Under biaxial strain the crystal is a film on the named plane with a free face, and under uniaxial stress a bar along the named direction with free sides, both by linear elasticity. Slopes are for the printed orientation under each equivalent plane or direction. The series takes at each sign the one that lowers the energy most, as if the defect could turn. Each charge is oriented and turned by itself, so the difference of two charges' printed slopes needn't be a level's. The values hold only for the printed form and its copies under the host's symmetry. Any form on an unlike site or along an unlike bond (basal instead of along c, or the reverse) wasn't strained, though it can lie close in energy and have slopes of the other sign.", "notes": ["At the charge +2: In the search this pair lay above its separated parts at every Fermi level, so it isn't bound, and would last only while they can't move.", "By the search it can also take the charge +3, at which it wasn't strained.", "At a biaxial strain of +1% in HSE06, the charge +1 may have changed its form, as an atom moved 0.25 Å and its energy is 16 meV lower than the stresses account for."], "host_crystal": {"space_group": "P6_3mc", "a_b_c_Å": {"HSE06": [3.073, 3.073, 10.056], "DD-r²SCAN": [3.069, 3.069, 10.048], "r²SCAN": [3.078, 3.078, 10.077]}, "volume_per_atom_Å3": {"HSE06": 10.28, "DD-r²SCAN": 10.25, "r²SCAN": 10.33}, "bulk_modulus_GPa": {"HSE06": 232, "DD-r²SCAN": 235, "r²SCAN": 227}, "elastic_constants_in_HSE06_GPa": {"C11": 528, "C12": 115, "C13": 57, "C33": 577, "C44": 171, "C66": 207}, "band_gap_eV": {"HSE06": 3.15, "DD-r²SCAN": 3.51, "r²SCAN": 2.61}, "gap_under_pressure_meV_per_GPa": {"HSE06": 2.3, "DD-r²SCAN": 3.0, "r²SCAN": 2.3, "G₀W₀": 4.4}, "dipole_to_add_per_unit_charge_for_the_conduction_band_in_HSE06_eV": [-2.6, -2.6, 6.8, 0.0, 0.0, 0.0]}, "states": [{"charge": 2, "net_spin_μB": 1, "structure_in_HSE06": {"point_group_within_0.04_Å": "1", "in_words": "One S has 4 Si at 2.17 to 2.33 Å, and lies on a site of C, which in the perfect crystal has 4 neighbours at a mean 1.88 Å. One N has 4 Si at 1.84 to 1.93 Å, and lies on a site of C, which in the perfect crystal has 4 neighbours at a mean 1.88 Å. The host's other largest moves are Si by 0.53 Å. The largest moments, in μB, are 0.24 on Si.", "nearest_atoms_Å": ["N -0.79 1.30 -0.03", "S 0.79 -1.30 0.03", "Si 0.80 0.89 0.81", "Si -2.30 0.39 0.63", "Si -0.75 1.29 -1.93", "Si -0.70 3.10 0.66", "Si -0.95 -2.40 0.72", "Si 0.80 -1.38 -2.16", "Si 2.56 -2.39 0.72"]}, "Bader_charges_and_volumes_in_HSE06": "S -1.59 e and 20.0 Å³; N -2.41 e and 14.4 Å³; the perfect host's C -2.87 e and 16.3 Å³; the perfect host's Si +2.87 e and 4.3 Å³", "elastic_dipole_eV": {"HSE06": [13.8, 14.5, 5.1, 0.2, 0.0, 0.9], "DD-r²SCAN": [13.8, 14.5, 5.3, 0.2, -0.1, 0.8], "r²SCAN": [14.1, 14.8, 5.3, 0.2, 0.0, 0.9]}, "relaxation_volume_Å3": {"HSE06": 7.6, "DD-r²SCAN": 7.6, "r²SCAN": 8.0}, "relaxation_volume_with_the_Fermi_level_at_the_conduction_band_Å3": {"HSE06": 8.4, "DD-r²SCAN": 8.6, "r²SCAN": 8.7}, "slopes_of_the_formation_energy": {"meV_per_%_of_biaxial_strain": {"(0 0 1)": {"HSE06": -273, "DD-r²SCAN": -274, "r²SCAN": -279}}, "meV_per_%_of_strain_under_uniaxial_stress": {"[1 0 0]": {"HSE06": -104, "DD-r²SCAN": -105, "r²SCAN": -108}, "[1 1 0]": {"HSE06": -119, "DD-r²SCAN": -120, "r²SCAN": -123}, "[0 1 0]": {"HSE06": -101, "DD-r²SCAN": -102, "r²SCAN": -104}}}}, {"charge": 1, "net_spin_μB": 0, "structure_in_HSE06": {"point_group_within_0.1_Å": "m", "in_words": "One S has 3 Si at 2.16 to 2.18 Å and 1 Si at 2.48 Å, and lies on a site of C, which in the perfect crystal has 4 neighbours at a mean 1.88 Å. One N has 3 Si at 1.81 to 1.86 Å and 1 Si at 2.07 Å, and lies 0.19 Å from a site of C, which in the perfect crystal has 4 neighbours at a mean 1.88 Å. The host's other largest moves are Si by 0.71 Å.", "nearest_atoms_Å": ["N 0.00 0.76 1.28", "S 0.00 -0.76 -1.28", "Si -1.54 0.00 1.84", "Si 1.54 0.00 1.84", "Si 0.00 1.56 -0.40", "Si 0.00 2.79 1.65", "Si -1.74 -1.86 -0.62", "Si 1.74 -1.86 -0.62", "Si 0.00 -0.84 -3.46"]}, "Bader_charges_and_volumes_in_HSE06": "S -1.57 e and 20.0 Å³; N -2.37 e and 14.0 Å³", "elastic_dipole_eV": {"HSE06": [13.2, 21.9, 4.1, -0.1, 0.0, 0.0], "DD-r²SCAN": [13.3, 21.8, 4.4, 0.0, 0.0, 0.0], "r²SCAN": [13.1, 21.3, 4.6, -0.2, 0.0, 0.0]}, "relaxation_volume_Å3": {"HSE06": 9.0, "DD-r²SCAN": 8.9, "r²SCAN": 9.1}, "relaxation_volume_with_the_Fermi_level_at_the_conduction_band_Å3": {"HSE06": 9.3, "DD-r²SCAN": 9.4, "r²SCAN": 9.5}, "slopes_of_the_formation_energy": {"meV_per_%_of_biaxial_strain": {"(0 0 1)": {"HSE06": -343, "DD-r²SCAN": -343, "r²SCAN": -336}}, "meV_per_%_of_strain_under_uniaxial_stress": {"[1 0 0]": {"HSE06": -83, "DD-r²SCAN": -85, "r²SCAN": -85}, "[1 1 0], [0 1 0]": {"HSE06": -162, "DD-r²SCAN": -162, "r²SCAN": -159}}}}, {"charge": 0, "net_spin_μB": 1, "structure_in_HSE06": {"point_group_within_0.04_Å": "m", "in_words": "One S has 2 Si at 2.15 Å and 2 Si at 2.32 to 2.46 Å, and lies on a site of C, which in the perfect crystal has 4 neighbours at a mean 1.88 Å. One N has 3 Si at 1.81 to 1.87 Å and 1 Si at 2.05 Å, and lies 0.19 Å from a site of C, which in the perfect crystal has 4 neighbours at a mean 1.88 Å. The host's other largest moves are Si by 0.68 Å and Si by 0.42 Å. The largest moments, in μB, are 0.18 on Si.", "nearest_atoms_Å": ["N 0.66 -0.38 1.30", "S -0.66 0.38 -1.30", "Si -0.78 -1.33 1.86", "Si 0.76 1.34 1.86", "Si 1.32 -0.76 -0.40", "Si 2.40 -1.39 1.66", "Si -2.46 -0.56 -0.62", "Si -0.74 2.41 -0.62", "Si -0.74 0.42 -3.62"]}, "Bader_charges_and_volumes_in_HSE06": "S -1.54 e and 20.2 Å³; N -2.38 e and 14.0 Å³", "elastic_dipole_eV": {"HSE06": [18.9, 14.7, 8.7, 0.1, -0.2, -3.7], "DD-r²SCAN": [18.7, 14.6, 9.5, 0.1, -0.2, -3.5], "r²SCAN": [18.4, 14.4, 9.1, 0.2, -0.3, -3.5]}, "relaxation_volume_Å3": {"HSE06": 9.7, "DD-r²SCAN": 9.7, "r²SCAN": 9.8}, "slopes_of_the_formation_energy": {"meV_per_%_of_biaxial_strain": {"(0 0 1)": {"HSE06": -319, "DD-r²SCAN": -316, "r²SCAN": -311}}, "meV_per_%_of_strain_under_uniaxial_stress": {"[1 0 0], [0 1 0]": {"HSE06": -152, "DD-r²SCAN": -151, "r²SCAN": -149}, "[1 1 0]": {"HSE06": -75, "DD-r²SCAN": -77, "r²SCAN": -77}}}}], "levels": [{"transition": "(+2/+1)", "notes": ["These charges' lowest forms are different centres, on unlike sites, along unlike axes or with their parts exchanged. So this level and its shifts hold only if the defect can move from one to the other."], "above_the_valence_band_eV": {"HSE06": 2.01, "DD-r²SCAN": 2.21, "r²SCAN": 1.63}, "growth_of_its_distance_from_the_valence_band_meV_per_GPa": {"HSE06": 8, "DD-r²SCAN": 8, "r²SCAN": 7}, "growth_of_its_distance_from_the_conduction_band_meV_per_GPa": {"HSE06": -6, "DD-r²SCAN": -5, "r²SCAN": -5}}, {"transition": "(+1/0)", "above_the_valence_band_eV": {"HSE06": 3.02, "DD-r²SCAN": 3.13, "r²SCAN": 2.51}, "growth_of_its_distance_from_the_valence_band_meV_per_GPa": {"HSE06": 5, "DD-r²SCAN": 5, "r²SCAN": 4}, "growth_of_its_distance_from_the_conduction_band_meV_per_GPa": {"HSE06": -2, "DD-r²SCAN": -2, "r²SCAN": -2}}], "agreement_of_the_methods": "Each of the defect's volumes and slopes has 3 methods. Of the 18 that aren't close to zero, they agree on every sign, and their range is a median 3% of the largest size. They agree on the order of the charges' volumes.", "series_in_HSE06": {"hydrostatic_pressure": {"volume_change_%": [-1.5, 0.0, 1.5], "pressure_GPa": [3.6, 0.0, -3.38], "band_gap_eV": [3.153, 3.146, 3.138], "charge_+2": {"change_in_formation_energy_meV": [169, 0, -164], "the_same_at_the_conduction_band_meV": [183, 0, -180], "mean_distance_from_S_to_its_4_nearest_Si_Å": [2.206, 2.218, 2.23], "mean_distance_from_N_to_its_4_nearest_Si_Å": [1.878, 1.888, 1.898]}, "charge_+1": {"change_in_formation_energy_meV": [197, 0, -197], "the_same_at_the_conduction_band_meV": [204, 0, -205], "mean_distance_from_S_to_its_3_nearest_Si_Å": [2.159, 2.168, 2.176], "mean_distance_from_N_to_its_3_nearest_Si_Å": [1.823, 1.827, 1.825]}, "charge_0": {"change_in_formation_energy_meV": [212, 0, -211], "mean_distance_from_S_to_its_3_nearest_Si_Å": [2.196, 2.206, 2.215], "mean_distance_from_N_to_its_3_nearest_Si_Å": [1.825, 1.83, 1.833]}, "(+2/+1)_between_different_centres_above_the_valence_band_eV": [2.04, 2.013, 1.98], "(+1/0)_above_the_valence_band_eV": [3.032, 3.016, 3.002]}, "biaxial_strain_on_(0 0 1)": {"strain_%": [-2.0, -1.0, 0.0, 1.0, 2.0], "stress_GPa": [-13.7, -6.58, 0.0, 6.06, 11.62], "volume_change_per_unit_strain": 1.8, "band_gap_eV": [2.986, 3.073, 3.146, 3.145, 3.042], "rise_of_the_valence_top_beyond_its_mean_slope_meV": [13, 3, 0, 64, 161], "charge_+2": {"change_in_formation_energy_meV": [564, 277, 0, -150, -237], "the_same_at_the_conduction_band_meV": [244, 131, 0, -152, -445], "mean_distance_from_S_to_its_4_nearest_Si_Å": [2.19, 2.204, 2.218, 2.233, 2.247], "mean_distance_from_N_to_its_4_nearest_Si_Å": [1.866, 1.877, 1.888, 1.9, 1.911]}, "charge_+1": {"change_in_formation_energy_meV": [630, 326, 0, -364, -748], "the_same_at_the_conduction_band_meV": [470, 253, 0, -365, -852], "mean_distance_from_S_to_its_3_nearest_Si_Å": [2.151, 2.16, 2.168, 2.171, 2.177], "mean_distance_from_N_to_its_3_nearest_Si_Å": [1.831, 1.834, 1.827, 1.778, 1.779]}, "charge_0": {"change_in_formation_energy_meV": [557, 296, 0, -388, -863], "mean_distance_from_S_to_its_3_nearest_Si_Å": [2.195, 2.201, 2.206, 2.201, 2.202], "mean_distance_from_N_to_its_3_nearest_Si_Å": [1.831, 1.834, 1.83, 1.78, 1.778]}, "(+2/+1)_between_different_centres_above_the_valence_band_eV": [2.079, 2.062, 2.013, 1.798, 1.502], "(+1/0)_above_the_valence_band_eV": [2.944, 2.986, 3.016, 2.992, 2.902]}, "uniaxial_stress_along_[1 0 0]_unless_another_is_named": {"strain_%": [-1.0, 0.0, 1.0], "stress_GPa": [-5.12, 0.0, 4.87], "volume_change_per_unit_strain": 0.71, "band_gap_eV": [3.04, 3.146, 3.069], "rise_of_the_valence_top_beyond_its_mean_slope_meV": [55, 0, 50], "charge_+2": {"direction": ["[0 1 0]", null, "[1 1 0]"], "change_in_formation_energy_meV": [206, 0, -24], "the_same_at_the_conduction_band_meV": [-6, 0, -179], "mean_distance_from_S_to_its_4_nearest_Si_Å": [2.212, 2.218, 2.224], "mean_distance_from_N_to_its_4_nearest_Si_Å": [1.886, 1.888, 1.894]}, "charge_+1": {"direction": ["[1 0 0]", null, "[1 1 0]"], "change_in_formation_energy_meV": [135, 0, -154], "the_same_at_the_conduction_band_meV": [29, 0, -231], "mean_distance_from_S_to_its_3_nearest_Si_Å": [2.162, 2.168, 2.165], "mean_distance_from_N_to_its_3_nearest_Si_Å": [1.821, 1.827, 1.779]}, "charge_0": {"direction": ["[1 1 0]", null, "[1 0 0]"], "change_in_formation_energy_meV": [69, 0, -180], "mean_distance_from_S_to_its_3_nearest_Si_Å": [2.201, 2.206, 2.199], "mean_distance_from_N_to_its_3_nearest_Si_Å": [1.824, 1.83, 1.786]}, "(+2/+1)_between_different_centres_above_the_valence_band_eV": [1.941, 2.013, 1.883], "(+1/0)_above_the_valence_band_eV": [2.951, 3.016, 2.991]}}, "run_times": ["HSE06 relaxation and search for lower states of the perfect supercell, in the DFT code (400 atoms): 40 s on one H200.", "HSE06 relaxation and search for lower states, in the DFT code, 4 runs (400 atoms): 42 to 53 s each on one H100.", "HSE06 relaxations and searches for lower states under strain of the perfect supercell, in the DFT code, 3 runs (400 atoms): 72 to 78 s each on one H200.", "HSE06 relaxations and searches for lower states under strain of the perfect supercell, in the DFT code, 2 runs (400 atoms): 73 to 140 s each on one H100.", "HSE06 relaxations and searches for lower states under strain, in the DFT code, 3 runs (400 atoms): 257 to 338 s each on one H100.", "DD-r²SCAN relaxation and search for lower states of the perfect supercell, in the DFT code (400 atoms): 55 s on one H200.", "DD-r²SCAN relaxation and search for lower states, in the DFT code, 3 runs (400 atoms): 52 to 62 s each on one H100.", "r²SCAN relaxation and search for lower states of the perfect supercell, in the DFT code (400 atoms): 135 s on 16 vCPUs (AMD EPYC).", "r²SCAN relaxation and search for lower states, in the DFT code, 3 runs (400 atoms): 298 to 386 s each on 16 vCPUs (Intel Xeon 6975P-C)."]}